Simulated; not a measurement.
{"material": "amorphous Si₆₂Mg₃₁Ti₇ oxide", "family": "silicate, aluminate and oxynitride glasses", "design": {"Al": 0, "Mg": 31, "Sr": 0, "La": 0, "Y": 0, "Sc": 0, "Ta": 0, "Ti": 7, "nitrogen": 0}, "nominal_atomic_percent": {"Si": 23.05, "Mg": 11.52, "Ti": 2.6, "O": 62.83}, "method": "One small cell of this glass, which a learned potential quenched from the melt. r²SCAN in the DFT code relaxed the atoms without spin, in a cell whose volume the potential had set, and HSE06 was run on the result. A gap lies between a cell's highest filled and lowest empty levels at Γ, so tail and defect states count. The formation energy is from the elements' crystals and O₂ and N₂ molecules, with no correction. The quench is many orders of magnitude faster than any real melt's, and the glass has no hydrogen or pores, so a deposited film may be denser or lighter. This composition may crystallise or unmix when it is really melted.", "check_against_measurements": "None of these values has been checked against measurements.", "atoms_in_the_cell": {"Mg": 9, "O": 49, "Si": 18, "Ti": 2}, "shows_crystalline_order": false, "formation_energy_ev_per_atom": -2.928, "r2scan_gap_ev": 3.107, "hse06_gap_ev": 4.521, "relaxation": {"converged": true, "steps": 7, "energy_change_ev": -0.126, "largest_force_left_ev_per_angstrom": 0.06}, "structure_from_the_learned_potential": {"cubic_cell_side_angstrom": 10.227, "positions_angstrom": {"Mg": [[6.095, 6.902, 2.937], [2.006, 8.824, 3.517], [9.681, 1.939, 10.196], [7.941, 9.525, 5.992], [2.384, 1.853, 4.137], [7.747, 4.505, 2.389], [5.546, 1.591, 3.915], [1.88, 3.647, 1.762], [4.871, 9.374, 2.044]], "O": [[3.732, 5.692, 4.383], [2.439, 3.667, 8.271], [10.211, 8.459, 2.545], [1.273, 3.647, 3.645], [3.571, 4.823, 1.976], [7.151, 5.939, 9.615], [0.522, 0.468, 1.094], [7.628, 8.457, 0.159], [6.037, 0.843, 2.062], [8.577, 0.37, 2.51], [5.803, 9.767, 9.038], [7.907, 0.763, 10.213], [5.485, 9.35, 6.339], [4.214, 3.042, 3.932], [7.718, 6.516, 1.9], [3.549, 8.856, 8.051], [1.227, 10.046, 7.52], [0.926, 0.283, 3.664], [9.405, 5.248, 3.367], [8.709, 8.019, 4.874], [1.672, 1.971, 5.951], [0.363, 2.153, 8.358], [4.08, 0.35, 4.362], [8.024, 3.141, 6.626], [1.41, 5.613, 9.06], [3.365, 8.206, 5.013], [9.639, 4.42, 8.338], [7.979, 2.768, 1.492], [2.905, 9.505, 1.888], [5.955, 4.936, 3.206], [0.693, 3.485, 0.237], [2.649, 1.887, 1.858], [2.777, 6.224, 6.735], [8.142, 9.499, 7.915], [7.141, 1.108, 5.08], [5.696, 8.61, 3.793], [9.956, 4.752, 5.792], [9.021, 2.841, 4.246], [1.915, 6.628, 1.183], [9.642, 6.717, 0.126], [1.36, 8.234, 9.375], [4.552, 7.319, 1.773], [7.671, 5.654, 7.08], [2.578, 0.363, 9.756], [9.465, 0.964, 6.189], [5.203, 4.901, 7.889], [1.312, 7.004, 4.451], [3.897, 5.997, 9.816], [5.793, 7.386, 7.882]], "Si": [[5.138, 8.843, 7.873], [3.538, 6.275, 1.119], [0.709, 1.279, 6.978], [0.984, 6.823, 10.046], [7.526, 1.227, 1.571], [8.828, 4.518, 6.972], [7.44, 9.662, 9.304], [2.749, 6.667, 5.204], [0.89, 3.865, 8.876], [10.099, 10.108, 2.529], [6.443, 5.925, 8.133], [4.691, 9.197, 4.911], [8.386, 2.015, 5.515], [10.11, 4.076, 4.294], [8.049, 6.904, 0.365], [2.172, 9.443, 8.672], [2.234, 0.543, 1.116], [4.396, 4.541, 3.433]], "Ti": [[3.377, 5.225, 8.199], [9.702, 7.139, 3.786]]}}, "structure_relaxed_by_dft": {"cubic_cell_side_angstrom": 10.227, "positions_angstrom": {"Mg": [[6.094, 6.861, 2.919], [2.048, 8.936, 3.623], [9.66, 1.954, 10.185], [8.067, 9.542, 6.008], [2.326, 1.944, 4.117], [7.755, 4.488, 2.347], [5.539, 1.579, 3.933], [1.871, 3.679, 1.738], [4.811, 9.403, 2.146]], "O": [[3.762, 5.691, 4.364], [2.439, 3.669, 8.287], [10.219, 8.472, 2.586], [1.245, 3.69, 3.616], [3.586, 4.816, 1.966], [7.178, 5.915, 9.564], [0.491, 0.482, 1.112], [7.618, 8.431, 0.137], [6.033, 0.835, 2.077], [8.552, 0.341, 2.529], [5.804, 9.759, 9.04], [7.898, 0.737, 10.207], [5.467, 9.366, 6.368], [4.198, 3.028, 3.929], [7.672, 6.466, 1.838], [3.532, 8.85, 8.085], [1.253, 10.077, 7.498], [0.903, 0.329, 3.696], [9.376, 5.27, 3.347], [8.772, 7.965, 4.893], [1.651, 2.017, 5.939], [0.351, 2.182, 8.344], [4.121, 0.254, 4.258], [8.042, 3.141, 6.631], [1.416, 5.617, 9.052], [3.403, 8.189, 5.038], [9.637, 4.461, 8.312], [8.015, 2.73, 1.483], [2.851, 9.513, 1.899], [5.972, 4.892, 3.204], [0.662, 3.508, 0.229], [2.598, 1.901, 1.87], [2.799, 6.193, 6.738], [8.159, 9.46, 7.919], [7.15, 1.101, 5.079], [5.764, 8.54, 3.843], [9.937, 4.768, 5.765], [9.016, 2.843, 4.249], [1.913, 6.618, 1.175], [9.644, 6.717, 0.14], [1.335, 8.263, 9.395], [4.543, 7.332, 1.791], [7.647, 5.663, 7.032], [2.536, 0.394, 9.764], [9.464, 0.958, 6.184], [5.21, 4.865, 7.881], [1.358, 7.005, 4.471], [3.903, 6.013, 9.812], [5.774, 7.373, 7.89]], "Si": [[5.124, 8.84, 7.89], [3.535, 6.28, 1.12], [0.712, 1.312, 6.973], [0.989, 6.825, 10.04], [7.518, 1.198, 1.569], [8.818, 4.538, 6.948], [7.434, 9.643, 9.291], [2.79, 6.651, 5.219], [0.875, 3.892, 8.874], [10.094, 10.122, 2.548], [6.431, 5.908, 8.107], [4.746, 9.153, 4.925], [8.389, 2.017, 5.518], [10.078, 4.096, 4.272], [8.043, 6.886, 0.329], [2.154, 9.464, 8.683], [2.203, 0.554, 1.125], [4.41, 4.519, 3.421]], "Ti": [[3.383, 5.202, 8.215], [9.783, 7.137, 3.804]]}}, "run_times": ["a learned potential's quench at 7 K/ps in LAMMPS, 4 melts to a run, 4 runs (398 to 401 atoms): 3,103 to 3,426 s each on 4 vCPUs (AMD EPYC).", "a learned potential's quench of 6 small cells in LAMMPS (78 atoms): 155 s on 4 vCPUs (AMD EPYC).", "r²SCAN relaxation, 6 runs (78 atoms): 21 to 88 s each on 16 vCPUs (AMD EPYC, Intel Xeon).", "r²SCAN single point, 6 runs (78 atoms): 5 to 12 s each on 16 vCPUs (AMD EPYC, Intel Xeon).", "HSE06 single point, 6 runs (78 atoms): 14 to 20 s each on 16 vCPUs (AMD EPYC, Intel Xeon)."]}